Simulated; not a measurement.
{"formula": "La8Ge3Sb3", "space_group": "C2", "property": "Bader charges", "method": {"name": "r²SCAN+rVV10, with Bader's analysis of the density", "program": "our DFT code", "known_error": "In our tests on over 100 crystals, our DFT code's and VASP's mean charges of an element differed by 0.01 e in the median, and by about 0.3 e at most, in perchlorates, where our DFT code's match a calculation with all the electrons."}, "notes": ["A Bader charge is not an oxidation state: in a salt it's usually smaller, and in an alloy it also counts how the atoms share the space.", "Our own script averages the atoms' charges, and gives any maximum of the density on a bond between two like atoms of a non-metal or metalloid to those atoms.", "Electrons between the atoms, as in an electride, count as an atom's unless the density has a maximum there.", "The values leave out spin–orbit coupling."], "caution": "The crystal's structure or ground state is in some doubt; see the notes after the results.", "values": {"mean_charges_e": {"La": 1.35, "Ge": -1.89, "Sb": -1.7}, "mean_basin_volumes_Å3": {"La": 25.2, "Ge": 35.8, "Sb": 40.8}}, "structure": {"cell": {"a": 13.419, "b": 9.497, "c": 9.459, "beta": 134.26}, "sites": [["La", "4c", 0.0752, 0, 0.897], ["La", "4c", 0.076, 0.6286, 0.7679], ["La", "4c", 0.1697, 0.386, 0.2314], ["La", "4c", 0.185, 0.2421, 0.6268], ["Ge", "2a", 0, 0.6966, 0], ["Ge", "4c", 0.1232, 0.3138, 0.8737], ["Sb", "2b", 0, 0.933, 0.5], ["Sb", "4c", 0.2475, 0.5653, 0.6183]], "relaxed_in": "r²SCAN+rVV10", "starting_structure": "a guess, made by putting other elements into another crystal's structure, and relaxing or resizing it with learned potentials"}, "ground_state": {"method": "r²SCAN+rVV10", "program": "our DFT code", "energy_above_hull_meV_per_atom": 9, "magnetic_order": "ferromagnetic", "kind_of_order_is_decided_in_this_method": false}, "notes_on_the_results": {"notes": ["The remaining notes are on the crystal's structure and ground state.", "The magnetic order is undecided, since the lowest states are too close to rank with confidence. DFT often gives a metal weak moments that the real one lacks, so this one's may not be real."]}, "run_times": {"this_property": ["Our DFT code, r²SCAN+rVV10 single point with Bader charges (14 atoms, 6×6×6 k-mesh, spin-polarised): 3.2 min on 16 vCPUs (AMD EPYC)."]}}